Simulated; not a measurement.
{"material": "I-4 Ni₃P(101) on Cmc2₁ Si₂N₂O(010)", "family": "metals on semiconductors and insulators", "design": {"substrate": "Si2N2O", "film": "Ni3P", "fit": 1}, "method": "One abrupt interface between two stoichiometric slabs in vacuum, at 0 K, with the film strained to the substrate. Indices are on the axes of each space group's standard setting. Each crystal was relaxed beforehand in r²SCAN+rVV10 in VASP. The learned potential PET-MAD ranked its faces and endings, and with D3 chose the arrangement, and but for magnetic metals and some other magnets set the film's thinning and inner displacements and each slab's far face, which DFT holds as they are. r²SCAN+rVV10 in our DFT code (PAW, 480 eV, dipole correction) relaxed up to 6 Å on each side of the interface, and the same atoms of each slab alone, for up to three pairs of endings. The values are those of the pair with the highest work of separation less the cost of its two cuts, which is the potential's less what the bare slabs gain in DFT. Band edges are those of the unstrained bulk crystals in HSE06, plus any spin–orbit shift from r²SCAN in VASP, lined up by the atoms' potentials in each slab's middle, and followed to the interface along any field there.", "check_against_measurements": {"summary": "The barriers were compared with published measurements on 249 pairs, whatever face was measured and with a pair's two barriers related by its measured gap, and were 0.45 eV off for electrons and 0.53 for holes (root mean square), with the largest misses on wide gaps. Their differences between two substrates under one metal beat predicting none, though for electrons only narrowly without the gaps of over 5 eV, but those between two metals on one substrate didn't: they were 0.44 eV off against 0.38, though 70% of those measured at 0.2 eV or more had the right sign. The works were compared with those of 62 pairs, mostly from liquid drops on ceramics or glass and then raised by 28% (the median by which the solid metals' calculated surface energies exceed their liquids' measured surface tensions), and were 0.76 J/m² too high on average, most of all on nitrides, SiC and diamond, and their differences were worse than predicting none (1.04 against 0.54 J/m²). The dipole is unchecked. Where two metals' barriers were calculated to differ by 0.65 eV or more, the measured difference was typically a third of that, so a ranking of metals is the calculation's, and may not hold in real contacts. The 25 electron barriers that were calculated at 0.6 eV or less, with 1.5 eV or more for holes, were 0.5 eV too low on average. About a fifth of the library was added after this comparison: most of its magnets, ordered alloys and semimetals, every crystal of over 24 atoms, and those with Pr, Nd or a noble gas. Eleven electron barriers with those metals, seven of them Cr's, were then 0.77 eV off, or 0.43 without Cr on BN, which was 2.2 eV too low. Three more were stopped unfinished.", "properties": {"electron barrier": {"bar": "missed, with an error in a change of substrate of 0.63 eV, against a bar of 0.40 and 1.31 for predicting no change", "least_change_taken_as_resolved": "0.65 eV"}, "hole barrier": {"bar": "missed, with an error in a change of substrate of 0.80 eV, against a bar of 0.40 and 1.71 for predicting no change", "least_change_taken_as_resolved": "0.8 eV"}}, "failed": {"a barrier's change between two metals on one substrate": "an error of 0.44 eV, against a bar of 0.40 and 0.38 for predicting no change", "work of separation": "an error in a change of 1.04 J/m², against a bar of 0.45 and 0.54 for predicting no change"}}, "known_limit": "Against measurements of liquid metals on crystals with a gap, this method's works of separation did worse than predicting no change. They are those of ideal, clean faces, and can be many times the measured ones, above all on diamond, SiC and nitrides.", "warnings": ["Nothing tests how far the two crystals would react in time, or whether this interface could be grown. Other faces, endings or oxygen contents can give very different values."], "substrate": {"formula": "Si2N2O", "space_group": "Cmc2_1", "lattice_lengths_A": [8.874, 5.489, 4.849], "face": "(010)", "cells_in_the_ending": 1, "outer_planes_before_relaxing": "Si₂N₂, O at 0.5 Å, O at 0.9 Å, Si₂N₂ at 1.3 Å", "on_the_relaxed_bare_face": "each element's outermost atom lies at a depth of 0.0 Å for N, 0.0 Å for O and 0.4 Å for Si", "hse06_gap_eV": 6.65, "r2scan_rvv10_gap_without_spin_orbit_coupling_eV": 5.54, "spin_orbit_coupling_included": false, "bare_ionisation_energy_eV": 7.92, "bare_electron_affinity_eV": 1.27}, "film": {"formula": "Ni3P", "space_group": "I-4", "lattice_lengths_A": [8.844, 8.844, 4.317], "face": "(101)", "cells_in_the_ending": 1, "outer_planes_before_relaxing": "Ni₂, P at 0.6 Å, Ni₃ at 1.2 Å, P at 1.4 Å (the cut goes through a plane of Ni₃, and leaves it partly filled, with Ni₂)", "on_the_relaxed_bare_face": "each element's outermost atom lies at a depth of 0.0 Å for Ni and 0.5 Å for P", "note": "The lattice lengths are the unstrained crystal's, and the bare levels the strained film's.", "bare_work_function_eV": 4.8}, "fit": "2 cells of Ni₃P(101) on 2 of Si₂N₂O(010), with [010] along [100], in 86.1 Å² and 236 atoms; the film is strained by +0.3% and −1.5% in the plane and +0.8% along its normal", "values": {"electron_barrier_eV": 4.18, "hole_barrier_eV": 2.47, "work_of_separation_J_per_m2": 2.15, "shortest_distance_across_A": 1.85, "interface_dipole_eV": -0.65}, "standard_errors": {"work_of_separation_J_per_m2": 0.11, "electron_barrier_eV": 0.13, "hole_barrier_eV": 0.13, "interface_dipole_eV": 0.02}, "definitions": {"electron_barrier_eV": "The substrate's conduction edge less the Fermi level.", "hole_barrier_eV": "The Fermi level less the substrate's valence edge.", "work_of_separation_J_per_m2": "The energy to part the interface into two relaxed slabs, with the film still strained.", "shortest_distance_across_A": "The shortest distance between an atom of the substrate and one of the film.", "interface_dipole_eV": "How far joining raises the film's levels against the substrate's, from where a common vacuum level puts them.", "standard_errors": "Rough allowances for tied endings, a field in a slab, charge in r²SCAN's bands or a semimetal's gap on the k-mesh. They aren't statistical, and leave out the method's own error."}, "search": ["the learned potential PET-MAD, with D3's dispersion, relaxed 96 placings of 6 pairs of endings, and has a work of separation of 2.17 J/m² for this one", "Si₂N₂O ends, before relaxing and in one cell of its face, in Si₂N₂, O at 0.5 Å, O at 0.9 Å, Si₂N₂ at 1.3 Å", "Ni₃P ends, before relaxing and in one cell of its face, in Ni₂, P at 0.6 Å, Ni₃ at 1.2 Å, P at 1.4 Å (the cut goes through a plane of Ni₃, and leaves it partly filled, with Ni₂)"], "other_endings": ["in the same DFT with Ni₃P ending in NiP, Ni₃ at 0.7 Å, Ni₂ at 1.2 Å, P at 1.7 Å, which ranks 0.04 J/m² behind: electron barrier 4.45 eV, hole barrier 2.20 eV, dipole −0.68 eV and work of separation 1.94 J/m², with a bare work function of 5.03 eV for Ni₃P and Ni–N nearest across (its joined cell's furthest atom, of O, moved 0.95 Å)", "in the same DFT with Si₂N₂O ending in O, Si₂N₂ at 0.4 Å, Si₂N₂ at 1.9 Å, O at 2.3 Å, which ranks 0.19 J/m² behind: electron barrier 4.36 eV, hole barrier 2.29 eV, dipole −0.33 eV and work of separation 2.17 J/m², with a bare ionisation energy of 7.41 eV for Si₂N₂O and Ni–N nearest across (its joined cell's furthest atom, of Ni, moved 0.71 Å)", "another pair of endings ties with the first, in this ranking or in the potential's alone, so its values could have come first"], "bonding": "shortest distance across 1.85 Å (Ni–N, the film's atom first); contacts within 1.17 times their covalent radii and 0.7 Å of both atoms' shortest: Ni–N 7.0 per nm² at 1.85–2.20 Å, Ni–O 1.2 per nm² at 2.06 Å, P–Si 2.3 per nm² at 2.27–2.31 Å, Ni–Si 4.6 per nm² at 2.28–2.71 Å", "structure": {"cell_A": [[0.0, 8.874, 0.0], [-9.698, 0.0, 0.0], [0.0, 0.0, 43.2]], "symbols": "N N Si Si O O Si Si N N N N Si Si O O Si Si N N N N Si Si O O Si Si N N N N Si Si O O Si Si N N N N Si Si O O Si Si N N N N Si Si O O Si Si N N N N Si Si O O Si Si N N N N Si Si O O Si Si N N N N Si Si O O Si Si N N N N Si Si O O Si Si N N N N Si Si O O Si Si N N N N Si Si O O Si Si N N N N Si Si O O Si Si N N N N Si Si O O Si Si N N Ni Ni Ni Ni P Ni Ni Ni P P Ni Ni Ni P Ni Ni Ni Ni Ni Ni P Ni Ni Ni P P Ni Ni Ni P Ni Ni Ni Ni Ni Ni P Ni Ni Ni P P Ni Ni Ni P Ni Ni Ni Ni Ni Ni P Ni Ni Ni P P Ni Ni Ni P Ni Ni Ni Ni Ni Ni P Ni Ni Ni P P Ni Ni Ni P Ni Ni Ni Ni Ni Ni P Ni Ni Ni P P Ni Ni Ni P Ni Ni", "substrate_atoms": 140, "positions_from_the_learned_potential_A": [[-1.7, 6.3, 6.57], [-1.7, 2.57, 6.57], [-0.2, 5.89, 6.93], [-0.2, 2.98, 6.93], [-4.43, 4.44, 6.56], [-2.32, 0.0, 7.47], [-2.41, 7.27, 7.73], [-2.41, 1.61, 7.74], [-4.08, 6.82, 7.95], [-4.08, 2.06, 7.95], [-1.68, 1.9, 9.32], [-1.68, 6.98, 9.32], [-0.0, 1.57, 9.45], [-0.0, 7.3, 9.45], [-4.54, 8.87, 9.69], [-2.18, 4.44, 10.19], [-2.42, 2.86, 10.53], [-2.42, 6.02, 10.53], [-4.1, 2.5, 10.69], [-4.1, 6.38, 10.69], [-1.68, 6.37, 12.05], [-1.68, 2.51, 12.05], [-0.0, 6.0, 12.2], [-0.0, 2.87, 12.2], [-4.59, 4.44, 12.54], [-2.17, 0.0, 12.94], [-2.43, 7.31, 13.28], [-2.43, 1.57, 13.28], [-4.1, 6.94, 13.43], [-4.1, 1.93, 13.43], [-1.68, 1.93, 14.8], [-1.68, 6.94, 14.8], [-0.0, 1.57, 14.94], [-0.0, 7.31, 14.94], [-4.59, 0.0, 15.28], [-2.17, 4.44, 15.69], [-2.43, 2.87, 16.03], [-2.43, 6.0, 16.03], [-4.1, 2.51, 16.18], [-4.1, 6.37, 16.18], [-1.68, 6.37, 17.54], [-1.68, 2.51, 17.54], [-0.0, 6.0, 17.69], [-0.0, 2.87, 17.69], [-4.59, 4.44, 18.03], [-2.17, 0.0, 18.43], [-2.43, 7.31, 18.77], [-2.43, 1.57, 18.77], [-4.1, 6.94, 18.92], [-4.1, 1.93, 18.92], [-1.68, 1.94, 20.28], [-1.68, 6.95, 20.29], [-0.01, 1.57, 20.42], [-0.0, 7.31, 20.43], [-4.6, 8.87, 20.76], [-2.16, 4.45, 21.2], [-2.45, 2.89, 21.5], [-2.42, 6.02, 21.54], [-4.11, 2.51, 21.66], [-4.1, 6.34, 21.63], [-1.66, 6.41, 23.06], [-1.69, 2.5, 22.99], [-9.69, 6.07, 23.2], [-0.03, 2.86, 23.08], [-4.56, 4.44, 23.5], [-2.02, 0.05, 24.02], [-2.37, 7.35, 24.34], [-2.44, 1.6, 24.26], [-4.07, 7.05, 24.27], [-4.12, 1.82, 24.42], [-6.55, 6.3, 6.57], [-6.55, 2.57, 6.57], [-5.05, 5.89, 6.93], [-5.05, 2.98, 6.93], [-9.28, 4.44, 6.56], [-7.17, 0.0, 7.47], [-7.26, 7.27, 7.73], [-7.26, 1.61, 7.74], [-8.93, 6.82, 7.95], [-8.93, 2.06, 7.95], [-6.53, 1.9, 9.32], [-6.53, 6.98, 9.32], [-4.85, 1.57, 9.45], [-4.85, 7.3, 9.45], [-9.39, 8.87, 9.69], [-7.03, 4.44, 10.19], [-7.27, 2.86, 10.53], [-7.27, 6.02, 10.53], [-8.95, 2.5, 10.69], [-8.95, 6.38, 10.69], [-6.52, 6.37, 12.05], [-6.52, 2.51, 12.05], [-4.85, 6.0, 12.2], [-4.85, 2.87, 12.2], [-9.44, 4.44, 12.54], [-7.02, 0.0, 12.94], [-7.27, 7.31, 13.28], [-7.27, 1.57, 13.28], [-8.95, 6.94, 13.43], [-8.95, 1.93, 13.43], [-6.52, 1.93, 14.8], [-6.52, 6.94, 14.8], [-4.85, 1.57, 14.94], [-4.85, 7.31, 14.94], [-9.44, 0.0, 15.28], [-7.02, 4.44, 15.69], [-7.27, 2.87, 16.03], [-7.27, 6.0, 16.03], [-8.95, 2.51, 16.18], [-8.95, 6.37, 16.18], [-6.52, 6.37, 17.54], [-6.52, 2.51, 17.54], [-4.85, 6.0, 17.69], [-4.85, 2.87, 17.69], [-9.44, 4.44, 18.03], [-7.02, 0.0, 18.43], [-7.27, 7.31, 18.77], [-7.27, 1.57, 18.77], [-8.95, 6.94, 18.92], [-8.95, 1.93, 18.92], [-6.53, 1.93, 20.29], [-6.53, 6.94, 20.28], [-4.85, 1.57, 20.44], [-4.85, 7.3, 20.43], [-9.46, 0.0, 20.76], [-7.02, 4.43, 21.21], [-7.25, 2.86, 21.55], [-7.27, 6.0, 21.53], [-8.94, 2.52, 21.61], [-8.95, 6.38, 21.67], [-6.52, 6.39, 23.03], [-6.5, 2.52, 23.08], [-4.84, 6.01, 23.15], [-4.83, 2.84, 23.22], [-9.51, 4.44, 23.49], [-7.12, 0.06, 23.88], [-7.34, 7.35, 24.22], [-7.26, 1.63, 24.39], [-8.94, 6.85, 24.46], [-8.92, 2.08, 24.34], [-3.68, 5.33, 36.62], [-6.57, 8.07, 36.64], [-4.1, 7.78, 36.43], [-2.78, 1.18, 36.07], [-5.58, 6.21, 36.19], [-3.95, 3.15, 35.55], [-1.89, 6.89, 35.46], [-5.09, 0.69, 35.04], [-2.46, 4.74, 34.99], [-3.19, 8.49, 34.64], [-5.87, 4.67, 34.6], [-4.0, 6.33, 34.35], [-6.36, 7.3, 34.29], [-0.31, 7.04, 33.89], [-3.26, 1.48, 33.45], [-3.72, 4.13, 33.22], [-1.65, 5.43, 32.96], [-4.59, 8.15, 32.84], [-2.13, 7.83, 32.73], [-5.74, 5.63, 32.31], [-3.66, 6.21, 32.17], [-6.93, 7.61, 31.71], [-9.68, 6.92, 31.64], [-3.21, 0.69, 31.14], [-5.44, 0.3, 31.11], [-1.35, 8.53, 30.74], [-4.06, 4.68, 30.66], [-2.1, 6.34, 30.55], [-4.51, 7.31, 30.43], [-3.29, 2.63, 29.98], [-6.24, 5.93, 29.56], [-1.85, 4.16, 29.37], [-4.64, 1.04, 29.1], [-2.75, 8.11, 28.97], [-0.29, 7.78, 28.9], [-3.83, 5.62, 28.4], [-1.7, 6.13, 28.23], [-5.04, 7.7, 27.88], [-7.83, 6.95, 27.76], [-6.21, 5.13, 27.19], [-3.57, 0.37, 27.22], [-4.32, 4.08, 26.77], [-2.14, 4.65, 26.66], [-0.09, 6.44, 26.23], [-2.39, 7.4, 26.61], [-6.25, 7.08, 26.18], [-4.27, 6.1, 25.97], [-4.64, 8.56, 25.43], [-8.52, 0.89, 36.62], [-1.72, 3.63, 36.64], [-8.95, 3.34, 36.43], [-7.62, 5.62, 36.07], [-0.73, 1.77, 36.19], [-8.79, 7.58, 35.55], [-6.74, 2.45, 35.46], [-0.24, 5.12, 35.04], [-7.31, 0.3, 34.99], [-8.04, 4.06, 34.64], [-1.02, 0.23, 34.6], [-8.85, 1.89, 34.35], [-1.51, 2.86, 34.29], [-5.16, 2.61, 33.89], [-8.11, 5.92, 33.45], [-8.57, 8.57, 33.22], [-6.5, 0.99, 32.96], [-9.44, 3.71, 32.84], [-6.98, 3.39, 32.73], [-0.9, 1.19, 32.31], [-8.51, 1.78, 32.17], [-2.08, 3.17, 31.71], [-4.83, 2.48, 31.64], [-8.06, 5.13, 31.14], [-0.59, 4.74, 31.11], [-6.2, 4.08, 30.72], [-8.9, 0.23, 30.7], [-6.95, 1.92, 30.54], [-9.33, 2.9, 30.42], [-8.12, 7.04, 29.99], [-1.39, 1.54, 29.64], [-6.71, 8.6, 29.37], [-9.44, 5.41, 29.05], [-7.58, 3.7, 28.9], [-5.13, 3.41, 28.78], [-8.7, 1.18, 28.49], [-6.59, 1.76, 28.25], [-0.19, 3.22, 27.85], [-3.01, 2.52, 27.76], [-1.38, 0.69, 27.38], [-8.39, 4.79, 27.11], [-9.23, 8.46, 26.92], [-7.01, 0.29, 26.7], [-4.96, 2.01, 26.24], [-7.25, 2.88, 26.52], [-1.49, 2.55, 26.13], [-9.21, 1.51, 26.09], [-9.42, 3.88, 25.47]], "relaxed_positions_A": [[-1.7, 6.3, 6.57], [-1.7, 2.57, 6.57], [-0.2, 5.89, 6.93], [-0.2, 2.98, 6.93], [-4.43, 4.44, 6.56], [-2.32, 0.0, 7.47], [-2.41, 7.27, 7.73], [-2.41, 1.61, 7.74], [-4.08, 6.82, 7.95], [-4.08, 2.06, 7.95], [-1.68, 1.9, 9.32], [-1.68, 6.98, 9.32], [-0.0, 1.57, 9.45], [-0.0, 7.3, 9.45], [-4.54, 8.87, 9.69], [-2.18, 4.44, 10.19], [-2.42, 2.86, 10.53], [-2.42, 6.02, 10.53], [-4.1, 2.5, 10.69], [-4.1, 6.38, 10.69], [-1.68, 6.37, 12.05], [-1.68, 2.51, 12.05], [-0.0, 6.0, 12.2], [-0.0, 2.87, 12.2], [-4.59, 4.44, 12.54], [-2.17, 0.0, 12.94], [-2.43, 7.31, 13.28], [-2.43, 1.57, 13.28], [-4.1, 6.94, 13.43], [-4.1, 1.93, 13.43], [-1.68, 1.93, 14.8], [-1.68, 6.94, 14.8], [-0.0, 1.57, 14.94], [-0.0, 7.31, 14.94], [-4.59, 0.0, 15.28], [-2.17, 4.44, 15.69], [-2.43, 2.87, 16.03], [-2.43, 6.0, 16.03], [-4.1, 2.51, 16.18], [-4.1, 6.37, 16.18], [-1.68, 6.37, 17.54], [-1.68, 2.51, 17.54], [-0.0, 6.0, 17.69], [-0.0, 2.87, 17.69], [-4.59, 4.44, 18.03], [-2.17, 0.0, 18.43], [-2.43, 7.31, 18.77], [-2.43, 1.57, 18.77], [-4.1, 6.94, 18.92], [-4.1, 1.93, 18.92], [-1.68, 1.94, 20.28], [-1.68, 6.95, 20.3], [-0.01, 1.56, 20.42], [-0.0, 7.31, 20.43], [-4.59, 8.87, 20.78], [-2.15, 4.45, 21.19], [-2.45, 2.89, 21.5], [-2.42, 6.02, 21.55], [-4.11, 2.51, 21.67], [-4.11, 6.34, 21.64], [-1.66, 6.4, 23.07], [-1.7, 2.51, 23.0], [-9.69, 6.06, 23.2], [-0.03, 2.86, 23.09], [-4.56, 4.43, 23.51], [-2.03, 0.05, 24.01], [-2.37, 7.34, 24.35], [-2.44, 1.6, 24.26], [-4.07, 7.04, 24.29], [-4.14, 1.81, 24.43], [-6.55, 6.3, 6.57], [-6.55, 2.57, 6.57], [-5.05, 5.89, 6.93], [-5.05, 2.98, 6.93], [-9.28, 4.44, 6.56], [-7.17, 0.0, 7.47], [-7.26, 7.27, 7.73], [-7.26, 1.61, 7.74], [-8.93, 6.82, 7.95], [-8.93, 2.06, 7.95], [-6.53, 1.9, 9.32], [-6.53, 6.98, 9.32], [-4.85, 1.57, 9.45], [-4.85, 7.3, 9.45], [-9.39, 8.87, 9.69], [-7.03, 4.44, 10.19], [-7.27, 2.86, 10.53], [-7.27, 6.02, 10.53], [-8.95, 2.5, 10.69], [-8.95, 6.38, 10.69], [-6.52, 6.37, 12.05], [-6.52, 2.51, 12.05], [-4.85, 6.0, 12.2], [-4.85, 2.87, 12.2], [-9.44, 4.44, 12.54], [-7.02, 0.0, 12.94], [-7.27, 7.31, 13.28], [-7.27, 1.57, 13.28], [-8.95, 6.94, 13.43], [-8.95, 1.93, 13.43], [-6.52, 1.93, 14.8], [-6.52, 6.94, 14.8], [-4.85, 1.57, 14.94], [-4.85, 7.31, 14.94], [-9.44, 0.0, 15.28], [-7.02, 4.44, 15.69], [-7.27, 2.87, 16.03], [-7.27, 6.0, 16.03], [-8.95, 2.51, 16.18], [-8.95, 6.37, 16.18], [-6.52, 6.37, 17.54], [-6.52, 2.51, 17.54], [-4.85, 6.0, 17.69], [-4.85, 2.87, 17.69], [-9.44, 4.44, 18.03], [-7.02, 0.0, 18.43], [-7.27, 7.31, 18.77], [-7.27, 1.57, 18.77], [-8.95, 6.94, 18.92], [-8.95, 1.93, 18.92], [-6.53, 1.92, 20.3], [-6.53, 6.94, 20.28], [-4.85, 1.56, 20.44], [-4.85, 7.3, 20.43], [-9.44, 0.0, 20.77], [-7.01, 4.43, 21.2], [-7.25, 2.86, 21.56], [-7.27, 6.0, 21.52], [-8.94, 2.52, 21.62], [-8.95, 6.37, 21.67], [-6.52, 6.39, 23.03], [-6.51, 2.52, 23.09], [-4.85, 6.01, 23.16], [-4.83, 2.84, 23.22], [-9.5, 4.44, 23.51], [-7.12, 0.06, 23.88], [-7.35, 7.35, 24.22], [-7.26, 1.64, 24.4], [-8.95, 6.85, 24.48], [-8.93, 2.08, 24.36], [-3.66, 5.34, 36.65], [-6.56, 8.08, 36.67], [-4.08, 7.79, 36.46], [-2.76, 1.19, 36.09], [-5.56, 6.22, 36.21], [-3.93, 3.16, 35.58], [-1.87, 6.9, 35.48], [-5.07, 0.7, 35.06], [-2.44, 4.75, 35.01], [-3.18, 8.51, 34.67], [-5.86, 4.68, 34.63], [-3.98, 6.34, 34.37], [-6.35, 7.31, 34.31], [-0.3, 7.05, 33.92], [-3.25, 1.49, 33.47], [-3.71, 4.15, 33.25], [-1.63, 5.44, 32.99], [-4.58, 8.16, 32.87], [-2.11, 7.84, 32.76], [-5.73, 5.64, 32.34], [-3.64, 6.22, 32.19], [-6.92, 7.62, 31.74], [-9.66, 6.93, 31.67], [-3.2, 0.71, 31.17], [-5.43, 0.3, 31.13], [-1.34, 8.54, 30.77], [-4.04, 4.69, 30.67], [-2.08, 6.34, 30.57], [-4.5, 7.31, 30.45], [-3.28, 2.65, 29.99], [-6.22, 5.93, 29.54], [-1.81, 4.15, 29.37], [-4.62, 1.05, 29.13], [-2.74, 8.12, 28.99], [-0.28, 7.78, 28.92], [-3.79, 5.65, 28.41], [-1.66, 6.13, 28.22], [-5.01, 7.71, 27.87], [-7.83, 6.94, 27.76], [-6.2, 5.13, 27.2], [-3.57, 0.38, 27.25], [-4.3, 4.08, 26.78], [-2.13, 4.63, 26.67], [-0.14, 6.44, 26.23], [-2.43, 7.4, 26.63], [-6.24, 7.09, 26.18], [-4.27, 6.09, 25.98], [-4.65, 8.58, 25.43], [-8.51, 0.9, 36.65], [-1.71, 3.65, 36.67], [-8.93, 3.35, 36.46], [-7.61, 5.63, 36.09], [-0.71, 1.78, 36.21], [-8.78, 7.6, 35.58], [-6.72, 2.46, 35.48], [-0.22, 5.13, 35.06], [-7.29, 0.31, 35.01], [-8.02, 4.07, 34.67], [-1.01, 0.24, 34.63], [-8.83, 1.9, 34.37], [-1.5, 2.87, 34.31], [-5.15, 2.62, 33.92], [-8.1, 5.93, 33.47], [-8.56, 8.58, 33.25], [-6.48, 1.01, 32.99], [-9.43, 3.72, 32.87], [-6.96, 3.41, 32.76], [-0.88, 1.21, 32.34], [-8.49, 1.79, 32.19], [-2.07, 3.18, 31.74], [-4.81, 2.5, 31.67], [-8.05, 5.14, 31.17], [-0.58, 4.74, 31.13], [-6.18, 4.1, 30.75], [-8.87, 0.24, 30.71], [-6.93, 1.92, 30.56], [-9.3, 2.9, 30.44], [-8.1, 7.05, 30.0], [-1.37, 1.56, 29.65], [-6.68, 8.6, 29.38], [-9.41, 5.41, 29.08], [-7.56, 3.7, 28.92], [-5.11, 3.43, 28.79], [-8.68, 1.2, 28.5], [-6.55, 1.77, 28.25], [-0.16, 3.22, 27.85], [-3.02, 2.52, 27.76], [-1.38, 0.69, 27.41], [-8.38, 4.79, 27.13], [-9.21, 8.45, 26.95], [-7.02, 0.28, 26.73], [-5.0, 2.0, 26.24], [-7.28, 2.87, 26.52], [-1.47, 2.54, 26.14], [-9.22, 1.48, 26.09], [-9.45, 3.89, 25.49]], "largest_force_eV_per_A": 0.045}, "run_times": ["structure search with the learned potential PET-MAD and D3 (236 atoms): 1,627 s on 16 vCPUs (AMD EPYC).", "r²SCAN+rVV10 potentials and edges of a bulk crystal in our DFT code (10 atoms): 12 s on 16 vCPUs (AMD EPYC).", "HSE06 band edges of a bulk crystal in our DFT code (10 atoms): 7 s on 16 vCPUs (AMD EPYC).", "r²SCAN+rVV10 relaxation of a slab in our DFT code, 7 runs (96 to 236 atoms): 54 to 509 s each on 16 vCPUs (AMD EPYC, Intel Xeon).", "r²SCAN+rVV10 single point of a slab in our DFT code, 3 runs (236 atoms): 287 to 419 s each on 60 vCPUs (Intel Xeon).", "r²SCAN+rVV10 single point of a slab in our DFT code, 4 runs (96 to 140 atoms): 86 to 195 s each on 16 vCPUs (AMD EPYC)."]}